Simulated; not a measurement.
{"series": "Adsorption of the hydrides of C, N, O and F on hydroxylated monoclinic ZrO₂(-111), with 4.5 bridging OH per nm²", "what_changes": "the element", "about": "These values are gathered from the members' own records, and the series may have further members that aren't given here. A pair of members is compared in the methods that have both. The methods disagree on it if two put it in opposite orders, each by more than any stated margin, and it's otherwise too close to tell if one is within that margin. Signs are counted likewise. A percentage is null where the mean size is within the margin. Agreement between methods doesn't show that they're right.", "quantities": [{"quantity": "adsorption energy, in eV", "methods_and_checks": ["Plane-wave PAW DFT, with one adsorbate in a periodic slab's cell. A learned potential proposed the poses, r²SCAN+rVV10 relaxed the best, and the other functionals took its lowest structure, which they relaxed again on metals and left as it was elsewhere, so another form may be lower in them. Each value is for the lowest structure found in which the adsorbate stays whole, counted from the clean slab and the free adsorbate, and is negative for binding. A member that reacted in every start, or in effect in its lowest structure, is missing. Reactions weren't searched for and no barrier was calculated, so a member with no remark on a lower product may be only metastable too. Members can also differ in their cell, as each one's coverage shows, and unlike surfaces in their slab's thickness and in how fully they're ended."], "members": [{"member": "CH4", "note": "0.8 per nm²; C partly bonded to the surface's Zr at 3.19 Å; its class is unchecked against measurements", "r²SCAN+rVV10": -0.28, "rev-vdW-DF2": -0.21, "RPBE-D3": -0.24, "HSE06-D3": -0.31, "ωB97M-V": -0.3}, {"member": "NH3", "note": "0.8 per nm²; N bonded to the surface's Zr at 2.40 Å, hydrogen-bonded, with 1 Zr–O bond of the slab opened; its class is unchecked against measurements", "r²SCAN+rVV10": -1.26, "rev-vdW-DF2": -1.18, "RPBE-D3": -1.2, "HSE06-D3": -1.32, "ωB97M-V": -1.26}, {"member": "H2O", "note": "0.8 per nm²; O bonded to the surface's Zr at 2.26 Å, hydrogen-bonded, with 1 Zr–O bond of the slab opened; its class is unchecked against measurements", "r²SCAN+rVV10": -1.23, "rev-vdW-DF2": -1.09, "RPBE-D3": -1.0, "HSE06-D3": -1.21, "ωB97M-V": -1.15}, {"member": "HF", "note": "0.8 per nm²; F bonded to the surface's Zr at 2.26 Å, hydrogen-bonded; the search also met a lower product of a reaction, at -1.77 eV in r²SCAN+rVV10; its class is unchecked against measurements", "r²SCAN+rVV10": -0.99, "rev-vdW-DF2": -0.84, "RPBE-D3": -0.69, "HSE06-D3": -0.84, "ωB97M-V": -0.85}], "agreement": {"margin": 0.05, "all methods": {"on_each_member's_sign": {"agree": 4, "disagree": 0}, "on_each_pair's_order": {"agree": 5, "disagree": 0, "too_close_to_tell": 1}}, "rev-vdW-DF2 against r²SCAN+rVV10": {"on_each_member's_sign": {"agree": 4, "disagree": 0}, "on_each_pair's_order": {"agree": 5, "disagree": 0, "too_close_to_tell": 1}, "mean_difference": 0.11, "mean_absolute_difference_as_percent_of_the_mean_size": 11.7, "mean_absolute_difference_in_changes_between_members_as_percent_of_their_mean_size": 9.4}, "RPBE-D3 against r²SCAN+rVV10": {"on_each_member's_sign": {"agree": 4, "disagree": 0}, "on_each_pair's_order": {"agree": 5, "disagree": 0, "too_close_to_tell": 1}, "mean_difference": 0.158, "mean_absolute_difference_as_percent_of_the_mean_size": 16.8, "mean_absolute_difference_in_changes_between_members_as_percent_of_their_mean_size": 29.9}, "HSE06-D3 against r²SCAN+rVV10": {"on_each_member's_sign": {"agree": 4, "disagree": 0}, "on_each_pair's_order": {"agree": 5, "disagree": 0, "too_close_to_tell": 1}, "mean_difference": 0.02, "mean_absolute_difference_as_percent_of_the_mean_size": 6.9, "mean_absolute_difference_in_changes_between_members_as_percent_of_their_mean_size": 21.4}, "ωB97M-V against r²SCAN+rVV10": {"on_each_member's_sign": {"agree": 4, "disagree": 0}, "on_each_pair's_order": {"agree": 5, "disagree": 0, "too_close_to_tell": 1}, "mean_difference": 0.05, "mean_absolute_difference_as_percent_of_the_mean_size": 6.4, "mean_absolute_difference_in_changes_between_members_as_percent_of_their_mean_size": 17.6}}}]}